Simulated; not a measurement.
{"subject": "Segregation of Pd to the Σ7 (0001) twist boundary of Ru (hcp)", "series": ["Guests at the Σ7 (0001) twist boundary of Ru (hcp), in which the guest changes", "Pd at the grain boundaries of Ru (hcp), in which the boundary changes", "Pd at the Σ7 (0001) twist boundary of hcp metals, in which the host changes"], "method": "Plane-wave PAW r²SCAN, at a cutoff of 450 eV, with no spin–orbit coupling, zero-point energy or entropy. The periodic cell has 252 sites and one guest for every 1.33 nm² of the boundary, 12.4 Å from its images. Its size is fixed, and its second boundary, whose atoms are held, is 12.9 Å away. The learned potential PET-MAD proposed forms at the boundary from 21 starts. r²SCAN relaxed 6 of those forms, mostly the likeliest to be lowest. The perfect crystal, in a cell of 96 sites, was searched likewise. The starts had the guest both on sites and in holes, and an atom that it replaces goes to the perfect crystal. A guest beside a vacancy wasn't tried, and a large one may lie lower there. Relaxations ran to 0.015 eV/Å, looser than the program's default, on 4 k-points with a Gaussian smearing of 0.25 eV. Each energy is a single point on 20 k-points, at a smearing of 0.15 eV, with a search for lower electronic states, extrapolated to no smearing. In those the program solves a few k-points and interpolates to the rest, which isn't its default, and the search's trials take a coarser mesh. The other cells' meshes are about as dense. The other methods are such single points on r²SCAN's lowest structures, scaled to their own volume of Ru: PBEsol (360 eV, lengths × 0.9954) and RPBE (360 eV, lengths × 1.0116). Neighbours are an element's atoms up to 1.25 times as far as its nearest. A segregation energy is a form's energy less that of the guest's lowest form in the perfect crystal, so a negative one means that the boundary binds it. Whether the guest would dissolve or precipitate isn't tested.", "known_errors": "In our tests on 14 cases in metals, twice the area moved the lowest segregation energy by 0.04 eV on average (6% of the mean size, and at most 0.20 eV), and the change in the work of separation by 0.05 eV on average (5% of the mean size, and at most 0.39 eV). Harder searches on other potentials found a form over 0.05 eV lower, in the bulk or at the boundary, in none of 40 random cases, and on the faces in 1 of 40.", "lab_check": "This sort missed its lab check, of segregation energies in metals. Differences between guests' enthalpies in one metal were off by 0.43 eV, or 139% of their measured size. The median of three of our higher-energy boundaries stood for a polycrystal. Ours is the lowest site's energy at 0 K, while a measurement is made hot, and averages over many sites.", "clean_boundary": {"method": "r²SCAN", "crystal": "hcp", "sigma": 7, "disorientation_deg": 21.79, "energy_J_m2": 1.159, "excess_volume_A": 0.14, "work_of_separation_J_m2": 4.52, "roomiest_hole_radius_A": 1.98, "roomiest_hole_radius_in_the_bulk_A": 1.89, "repeat_in_coincidence_cells": 1, "found_by": "A search of 5,149 trials on interatomic potentials, ranked by the learned PET-MAD, varied the grains' slide, the boundary's number of atoms and its repeat, at the crystal's composition. r²SCAN relaxed the lowest candidates, and this is the lowest of those that ended soundly, or the simplest that ties with it. Another form lies within 3% of its energy."}, "in_the_perfect_crystal": [{"form": "in place of Ru", "r²SCAN": {"site_without_the_guest": {"neighbours": "12 Ru at a mean 2.67 Å", "Voronoi_volume_A3": 13.5}, "guest_to_neighbours_A": {"Ru": [2.67, 2.67, 2.67, 2.67, 2.67, 2.67, 2.72, 2.72, 2.72, 2.72, 2.72, 2.72]}, "guest_Voronoi_volume_A3": 13.9, "largest_move_of_the_host_A": 0.03, "guest_Bader_charge_e": -0.28}}], "at_the_boundary": [{"form": "in place of Ru, 1.2 Å from the plane (the roomiest site)", "such_places_per_nm2": 13.54, "r²SCAN": {"site_without_the_guest": {"neighbours": "10 Ru at a mean 2.65 Å", "Voronoi_volume_A3": 14.1}, "guest_to_neighbours_A": {"Ru": [2.5, 2.63, 2.65, 2.67, 2.7, 2.74, 2.75, 2.76, 2.77, 2.78, 3.12]}, "guest_Voronoi_volume_A3": 14.7, "largest_move_of_the_host_A": 0.09, "guest_Bader_charge_e": -0.28, "segregation_energy_eV": -0.44}}, {"form": "in place of Ru, 1.2 Å from the plane", "such_places_per_nm2": 13.54, "r²SCAN": {"site_without_the_guest": {"neighbours": "12 Ru at a mean 2.71 Å", "Voronoi_volume_A3": 14.0}, "guest_to_neighbours_A": {"Ru": [2.62, 2.67, 2.69, 2.69, 2.69, 2.71, 2.73, 2.74, 2.77, 2.77, 2.78, 3.05]}, "guest_Voronoi_volume_A3": 14.5, "largest_move_of_the_host_A": 0.06, "guest_Bader_charge_e": -0.3, "segregation_energy_eV": -0.4}}, {"form": "in place of Ru, 1.1 Å from the plane", "such_places_per_nm2": 4.51, "r²SCAN": {"site_without_the_guest": {"neighbours": "12 Ru at a mean 2.69 Å", "Voronoi_volume_A3": 13.8}, "guest_to_neighbours_A": {"Ru": [2.71, 2.71, 2.71, 2.71, 2.71, 2.71, 2.73, 2.73, 2.73, 2.75, 2.75, 2.75]}, "guest_Voronoi_volume_A3": 14.3, "largest_move_of_the_host_A": 0.06, "guest_Bader_charge_e": -0.31, "segregation_energy_eV": -0.34}}, {"form": "in place of Ru, 3.3 Å from the plane (the tightest site)", "such_places_per_nm2": 4.51, "r²SCAN": {"site_without_the_guest": {"neighbours": "12 Ru at a mean 2.66 Å", "Voronoi_volume_A3": 13.3}, "guest_to_neighbours_A": {"Ru": [2.65, 2.65, 2.65, 2.68, 2.68, 2.68, 2.7, 2.7, 2.71, 2.72, 2.72, 2.72]}, "guest_Voronoi_volume_A3": 13.7, "largest_move_of_the_host_A": 0.04, "guest_Bader_charge_e": -0.27, "segregation_energy_eV": -0.01}}, {"form": "in place of Ru, 3.3 Å from the plane", "such_places_per_nm2": 13.54, "r²SCAN": {"site_without_the_guest": {"neighbours": "12 Ru at a mean 2.66 Å", "Voronoi_volume_A3": 13.4}, "guest_to_neighbours_A": {"Ru": [2.62, 2.65, 2.67, 2.67, 2.69, 2.71, 2.71, 2.71, 2.72, 2.72, 2.73, 2.75]}, "guest_Voronoi_volume_A3": 13.9, "largest_move_of_the_host_A": 0.07, "guest_Bader_charge_e": -0.27, "segregation_energy_eV": 0.09}}, {"form": "in place of Ru, 3.2 Å from the plane", "such_places_per_nm2": 13.54, "r²SCAN": {"site_without_the_guest": {"neighbours": "12 Ru at a mean 2.67 Å", "Voronoi_volume_A3": 13.4}, "guest_to_neighbours_A": {"Ru": [2.62, 2.65, 2.66, 2.67, 2.69, 2.69, 2.7, 2.7, 2.72, 2.72, 2.73, 2.75]}, "guest_Voronoi_volume_A3": 13.8, "largest_move_of_the_host_A": 0.07, "guest_Bader_charge_e": -0.27, "segregation_energy_eV": 0.11}}], "lowest_form": {"segregation_energy_eV": {"r²SCAN": -0.44, "PBEsol": -0.41, "RPBE": -0.41}, "agreement": "The methods agree on the sign. In r²SCAN, PBEsol and RPBE the boundary binds the guest. They span 0.03 eV, or 7% of the largest."}, "cohesion": {"method": "The cell is parted at the weakest cut that was found for the clean boundary (others may be as weak) by 13 Å of vacuum, with a dipole correction, and relaxed. The change in the work of separation is the guest's energy on the faces less that in its lowest form at the boundary (Rice and Wang's measure), so a positive one strengthens it and a negative one embrittles it. This is ideal brittle parting, with no plasticity, and it matters only as far as the guest gathers there. r²SCAN relaxed 1 of the potential's forms on the faces.", "lab_check": "This sort passed its lab check, of the sign of a guest's effect on cohesion in metals. Most of those measurements are loose, and the size of the change is unchecked.", "with_the_guest_in_its_lowest_form_on_or_just_under_either_face": {"form": "in place of Ru, 0.2 Å beyond the outermost plane of a face", "r²SCAN": {"site_without_the_guest": {"neighbours": "9 Ru at a mean 2.66 Å"}, "guest_to_neighbours_A": {"Ru": [2.72, 2.73, 2.73, 2.75, 2.75, 2.75, 2.75, 2.76, 2.76]}, "largest_move_of_the_host_A": 0.06, "guest_Bader_charge_e": -0.31, "change_in_work_function_eV": 0.01, "segregation_energy_eV": -0.85}, "change_in_work_of_separation_eV_per_guest": {"r²SCAN": -0.41, "PBEsol": -0.41, "RPBE": -0.44}, "at_this_coverage": {"r²SCAN": {"J_m2": -0.05, "percent_of_the_clean_work": -1.1}}, "agreement": "The methods agree on the sign. In r²SCAN, PBEsol and RPBE it lowers the work of separation of the boundary. They span 0.03 eV, or 7% of the largest."}, "with_the_guest_left_where_that_cut_finds_it": "the same form"}, "structure": {"about": "The lowest form at the boundary, relaxed in r²SCAN, in Å, from the guest outwards. The boundary is normal to z.", "cell": [[12.392, 0.0, 0.0], [-6.196, 10.732, 0.0], [0.0, 0.0, 25.844]], "atoms": "Pd 0.00 0.00 0.00; Ru 0.65 -0.02 2.42; Ru -1.16 1.04 -2.12; Ru -0.26 -1.55 -2.13; Ru 1.52 0.50 -2.14; Ru -2.64 0.53 0.00; Ru -1.77 -2.09 0.07; Ru 1.88 2.01 -0.04; Ru 2.71 -0.51 -0.02; Ru 0.95 -2.61 0.00; Ru -0.84 2.65 -0.02; Ru -2.04 -0.51 2.31; Ru -1.21 1.97 2.34; Ru -0.29 -2.57 2.30; Ru -2.90 -1.02 -2.10; Ru 0.65 3.06 -2.10; Ru 1.47 2.60 2.34; Ru 2.39 -2.04 -2.15; Ru 2.37 -2.05 2.24; Ru 3.24 0.53 2.30; Ru 0.03 0.00 -4.24; Ru -0.87 0.49 4.42; Ru -0.81 -4.53 -0.04; Ru -4.34 -1.60 -0.03; Ru -2.03 -3.58 -2.11; Ru -2.04 3.58 -2.10; Ru -3.80 1.53 -2.15; Ru 0.65 -4.09 -2.11; Ru -3.53 3.06 0.00; Ru 0.92 4.58 -0.01; Ru 4.17 0.01 -2.11; Ru 3.30 2.56 -2.11; Ru -3.82 1.53 2.25; Ru 3.59 -3.03 0.00; Ru 4.45 1.54 0.06; Ru 0.91 -1.56 4.42; Ru -2.95 -3.05 2.31; Ru 1.80 1.04 4.41; Ru -1.74 -2.05 -4.22; Ru -2.62 0.51 -4.23; Ru -0.85 2.56 -4.24; Ru 0.92 -2.56 -4.24; Ru 2.70 -0.51 -4.24; Ru 1.81 2.04 -4.25; Ru -0.29 4.58 2.30; Ru -1.75 -2.05 4.45; Ru 1.47 -4.54 2.34; Ru -5.25 1.00 0.00; Ru -4.74 -0.96 2.33; Ru 0.00 3.06 4.41; Ru -3.50 -4.08 -0.01; Ru -1.72 5.10 0.05; Ru 3.58 4.09 -0.01; Ru 5.36 -0.95 -0.04; Ru 1.85 -5.14 -0.04; Ru -2.95 4.10 2.31; Ru -3.52 0.00 4.41; Ru 4.16 3.06 2.31; Ru 4.98 -1.59 2.33; Ru -2.65 2.56 4.41; Ru 3.55 -1.02 4.41; Ru -1.21 -5.17 2.33; Ru -5.55 -0.52 -2.11; Ru 0.00 -4.09 4.41; Ru 5.05 -2.54 -2.11; Ru 3.30 -4.59 -2.11; Ru 2.40 5.11 -2.15; Ru 2.38 5.11 2.24; Ru 2.68 -3.57 4.41; Ru 4.16 -4.09 2.30; Ru 2.68 3.58 4.40; Ru -3.51 3.06 -4.23; Ru -4.38 -1.54 -4.24; Ru 0.92 4.60 -4.23; Ru -0.85 -4.60 -4.24; Ru 4.46 1.53 -4.22; Ru 3.57 -3.07 -4.23; Ru 4.44 1.53 4.45; Ru -4.69 4.07 -2.10; Ru -1.15 1.03 -6.38; Ru 1.51 0.50 -6.38; Ru 0.62 -0.01 6.55; Ru -0.26 -1.54 -6.39; Ru -4.40 -2.54 4.41; Ru -5.27 1.02 -4.23; Ru -1.74 5.11 -4.21; Ru -3.50 -4.09 -4.23; Ru -2.05 -0.52 6.54; Ru 3.57 4.09 -4.23; Ru 1.81 -5.12 -4.24; Ru -2.65 -4.60 4.41; Ru 5.35 -1.02 -4.24; Ru -1.17 2.04 6.55; Ru -6.49 1.01 2.30; Ru -5.52 3.56 2.34; Ru -1.75 5.11 4.45; Ru -0.28 -2.56 6.54; Ru -6.45 2.03 -2.11; Ru -2.91 -1.03 -6.38; Ru 0.63 3.06 -6.37; Ru 2.39 -2.05 -6.40; Ru 6.17 -3.59 -0.04; Ru -6.22 3.56 -0.03; Ru -5.29 2.03 4.41; Ru 1.49 2.56 6.54; Ru 2.38 -2.05 6.52; Ru 3.27 0.51 6.53; Ru 5.34 -3.09 4.40; Ru -2.03 3.58 -6.39; Ru -2.03 -3.58 -6.39; Ru 0.63 -4.09 -6.38; Ru -3.80 1.53 -6.41; Ru 6.19 -0.51 4.41; Ru 3.28 2.55 -6.39; Ru 4.16 0.00 -6.39; Ru -3.82 1.53 6.52; Ru -4.40 4.61 4.41; Ru -2.93 -3.07 6.53; Ru -0.28 4.60 6.53; Ru 6.87 -3.60 2.34; Ru 5.94 -5.12 -2.11; Ru -4.71 -1.02 6.54; Ru 1.49 -4.60 6.54; Ru -2.93 4.08 6.53; Ru -6.17 3.58 -4.24; Ru 4.15 3.06 6.53; Ru 6.22 -3.58 -4.24; Ru -1.17 -5.12 6.54; Ru 5.03 -1.54 6.54; Ru -5.56 -0.51 -6.38; Ru 0.01 0.00 -8.51; Ru 5.05 -2.55 -6.38; Ru 3.28 -4.60 -6.39; Ru 2.39 5.11 -6.41; Ru 7.70 -3.09 -2.11; Ru 2.38 5.11 6.51; Ru -0.86 0.50 8.68; Ru 4.15 -4.09 6.53; Ru 0.91 -1.54 8.69; Ru -1.74 -2.05 -8.47; Ru -4.69 4.08 -6.38; Ru 1.80 1.03 8.68; Ru -7.35 4.61 -2.11; Ru -2.63 0.50 -8.52; Ru 0.92 -2.55 -8.52; Ru -0.85 2.57 -8.52; Ru 1.81 2.02 -8.52; Ru 2.69 -0.52 -8.52; Ru -1.75 -2.05 8.71; Ru 0.02 3.06 8.68; Ru -6.47 1.02 6.53; Ru -7.06 4.07 4.41; Ru -6.46 2.04 -6.39; Ru -5.58 3.57 6.54; Ru -3.52 0.00 8.69; Ru -2.64 2.55 8.69; Ru 3.56 -1.02 8.69; Ru 0.02 -4.09 8.68; Ru 4.46 1.53 -8.47; Ru -3.50 3.06 -8.52; Ru -4.38 -1.55 -8.52; Ru -0.85 -4.58 -8.52; Ru 0.92 4.61 -8.51; Ru 3.56 -3.07 -8.52; Ru 2.68 3.58 8.69; Ru 2.68 -3.58 8.69; Ru 7.10 -5.13 4.41; Ru 4.45 1.53 8.71; Ru -1.74 5.11 -8.47; Ru -4.40 -2.55 8.68; Ru -5.28 1.03 -8.52; Ru -3.50 -4.10 -8.52; Ru 3.56 4.08 -8.52; Ru 6.81 -3.58 6.54; Ru 1.81 -5.13 -8.52; Ru 5.35 -1.01 -8.52; Ru 5.93 -5.12 -6.39; Ru -2.64 -4.60 8.69; Ru -1.75 5.11 8.71; Ru -5.29 2.04 8.69; Ru 7.70 -3.07 -6.38; Ru 5.34 -3.08 8.68; Ru 6.21 -0.51 8.68; Ru 1.48 0.44 -10.59; Ru -1.20 1.07 -10.59; Ru -0.28 -1.52 -10.62; Ru -7.35 4.60 -6.38; Ru -4.40 4.60 8.68; Ru 0.63 0.00 10.82; Ru -2.05 -0.52 10.82; Ru 0.69 3.08 -10.59; Ru -2.93 -1.04 -10.62; Ru -1.17 2.02 10.82; Ru -0.27 -2.55 10.82; Ru -6.19 3.57 -8.52; Ru 6.21 -3.58 -8.52; Ru 2.39 -2.05 -10.68; Ru 1.49 2.57 10.82; Ru 2.38 -2.05 10.77; Ru 3.28 0.50 10.82; Ru 0.69 -4.08 -10.59; Ru -2.02 3.58 -10.62; Ru -2.02 -3.58 -10.62; Ru 3.27 2.54 -10.62; Ru 4.18 0.00 -10.62; Ru -3.81 1.53 -10.68; Ru -3.81 1.53 10.78; Ru -2.92 -3.07 10.82; Ru -0.27 4.61 10.82; Ru -4.71 -1.01 10.82; Ru 1.49 -4.59 10.82; Ru -7.06 4.08 8.68; Ru -2.92 4.08 10.82; Ru -5.51 -0.50 -10.59; Ru 5.00 -2.50 -10.59; Ru 4.15 3.06 10.82; Ru 3.27 -4.62 -10.62; Ru -1.17 -5.13 10.82; Ru 5.03 -1.55 10.82; Ru 2.39 5.11 -10.68; Ru 2.38 5.11 10.78; Ru -4.72 4.02 -10.59; Ru 4.15 -4.10 10.82; Ru 7.10 -5.12 8.69; Ru -6.47 2.06 -10.62; Ru -6.47 1.03 10.82; Ru -5.56 3.57 10.82; Ru -0.84 0.44 12.89; Ru 0.92 -1.52 12.92; Ru 1.84 1.07 12.89; Ru -1.74 -2.05 -12.87; Ru 5.92 -5.10 -10.62; Ru -0.04 3.08 12.89; Ru 6.83 -3.58 10.82; Ru -3.53 0.00 12.92; Ru -2.62 2.54 12.92; Ru 3.58 -1.04 12.92; Ru 7.68 -3.14 -10.59; Ru -0.04 -4.08 12.89; Ru 2.67 3.58 12.92; Ru 2.67 -3.58 12.92; Ru 4.45 1.53 -12.87; Ru -7.40 4.65 -10.59; Ru -4.35 -2.50 12.89; Ru -1.74 5.11 -12.87; Ru -2.62 -4.62 12.92; Ru -5.27 2.06 12.92; Ru 6.15 -0.50 12.89; Ru 5.36 -3.14 12.89; Ru -4.35 4.65 12.89; Ru -7.03 4.02 12.89; Ru 7.12 -5.10 12.92"}, "run_times": ["relaxations with the learned potential PET-MAD, which propose the guest's sites, 3 runs (96 to 252 atoms): 105 to 496 s each on 16 vCPUs (AMD EPYC, Intel Xeon).", "r²SCAN relaxation, 4 runs (96 to 97 atoms): 79 to 325 s each on 8 vCPUs (AMD EPYC).", "r²SCAN single point, with a search for lower electronic states, in the DFT code, 2 runs (96 atoms): 659 to 1,659 s each on 8 vCPUs (AMD EPYC, Intel Xeon).", "PBEsol stresses of the perfect crystal, for its lattice, in the DFT code (2 atoms): 13 s on 16 vCPUs (AMD EPYC).", "PBEsol single point, with a search for lower electronic states, in the DFT code, 2 runs (96 atoms): 295 to 1,427 s each on 8 vCPUs (AMD EPYC, Intel Xeon).", "RPBE stresses of the perfect crystal, for its lattice, in the DFT code (2 atoms): 13 s on 16 vCPUs (AMD EPYC).", "RPBE single point, with a search for lower electronic states, in the DFT code, 2 runs (96 atoms): 255 to 432 s each on 8 vCPUs (AMD EPYC).", "r²SCAN relaxation, 8 runs (252 atoms): 338 to 683 s each on 16 vCPUs (AMD EPYC, Intel Xeon).", "r²SCAN single point, with a search for lower electronic states, in the DFT code, 7 runs (252 atoms): 1,162 to 1,792 s each on 32 vCPUs (AMD EPYC, Intel Xeon).", "PBEsol single point, with a search for lower electronic states, in the DFT code, 2 runs (252 atoms): 52 to 63 s each on one H100.", "PBEsol single point, with a search for lower electronic states, in the DFT code, 2 runs (252 atoms): 43 to 59 s each on one H200.", "RPBE single point, with a search for lower electronic states, in the DFT code, 2 runs (252 atoms): 50 to 71 s each on one H100.", "RPBE single point, with a search for lower electronic states, in the DFT code, 2 runs (252 atoms): 46 to 59 s each on one H200.", "r²SCAN relaxation (252 atoms): 26 s on one H200.", "r²SCAN relaxation, 2 runs (252 atoms): 27 to 32 s each on one H100.", "r²SCAN single point, with a search for lower electronic states, in the DFT code (252 atoms): 132 s on one H200.", "r²SCAN single point, with a search for lower electronic states, in the DFT code (252 atoms): 152 s on one H100."]}